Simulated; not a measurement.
{"material": "Im-3 IrAs₃(110) on P2₁2₁2₁ BaSiO₃(001)", "family": "junctions of semiconductors and insulators", "design": {"substrate": "BaSiO3", "film": "IrAs3", "fit": 1}, "method": "One abrupt interface between two stoichiometric slabs in vacuum, at 0 K, with the film strained to the substrate. Indices are on the axes of each space group's standard setting. Each crystal was relaxed beforehand in r²SCAN+rVV10 in VASP. The learned potential PET-MAD ranked its faces and endings, and with D3 chose the arrangement, and but for magnetic metals and some other magnets set the film's thinning and inner displacements and each slab's far face, which DFT holds as they are. r²SCAN+rVV10 in our DFT code (PAW, 480 eV, dipole correction) relaxed up to 6 Å on each side of the interface, and the same atoms of each slab alone, for up to three pairs of endings. The values are those of the pair with the highest work of separation less the cost of its two cuts, which is the potential's less what the bare slabs gain in DFT. Band edges are those of the unstrained bulk crystals in HSE06, plus any spin–orbit shift from r²SCAN in VASP, lined up by the atoms' potentials in each slab's middle, and followed to the interface along any field there.", "check_against_measurements": {"summary": "The valence offsets were compared with published measurements on 103 pairs, whatever face was measured, and the conduction offsets on 40, many of them derived from measured gaps. They were 0.91 and 0.93 eV off (root mean square). Half of the valence offsets were within 0.38 eV, but 19 missed by over 1 eV, and the worst by 3.9 eV. Sorted afterwards, those with a face that is said to be made neutral by a partly filled plane, or with a warning of a field, did no better than predicting no change, and those with a gap of over 6 eV were about 1.2 eV off. The work and the dipole are unchecked. About a fifth of the library was added after this comparison: most of its magnets, ordered alloys and semimetals, every crystal of over 24 atoms, and those with Pr, Nd or a noble gas.", "properties": {"valence offset": {"bar": "missed, with a mean error in a change of 0.92 eV, against a bar of 0.35 and 1.76 for predicting no change", "least_change_taken_as_resolved": "0.95 eV"}, "conduction offset": {"bar": "missed, with a mean error in a change of 0.70 eV, against a bar of 0.35 and 1.42 for predicting no change", "least_change_taken_as_resolved": "0.95 eV"}}}, "warnings": ["Nothing tests how far the two crystals would react in time, or whether this interface could be grown. Other faces, endings or oxygen contents can give very different values."], "caution": "Some of these results are doubtful; see the notes after them.", "substrate": {"formula": "BaSiO3", "space_group": "P2_12_12_1", "lattice_lengths_A": [4.569, 5.577, 12.419], "face": "(001)", "cells_in_the_ending": 1, "outer_planes_before_relaxing": "O, Ba at 0.3 Å, SiO at 1.0 Å, O at 1.5 Å", "on_the_relaxed_bare_face": "each element's outermost atom lies at a depth of 0.0 Å for O, 0.3 Å for Ba and 1.1 Å for Si", "hse06_gap_eV": 6.46, "r2scan_rvv10_gap_without_spin_orbit_coupling_eV": 5.34, "spin_orbit_coupling_included": true, "bare_ionisation_energy_eV": 6.37, "bare_electron_affinity_eV": -0.09}, "film": {"formula": "IrAs3", "space_group": "Im-3", "lattice_lengths_A": [8.492, 8.492, 8.492], "face": "(110)", "cells_in_the_ending": 1, "outer_planes_before_relaxing": "Ir, As₂ at 0.9 Å, As at 1.2 Å, As₂ at 2.1 Å (the cut goes through a plane of Ir₂, and leaves it partly filled, with Ir)", "on_the_relaxed_bare_face": "each element's outermost atom lies at a depth of 0.0 Å for Ir and 0.4 Å for As", "note": "The lattice lengths are the unstrained crystal's, and the bare levels the strained film's.", "hse06_gap_eV": 0.73, "r2scan_rvv10_gap_without_spin_orbit_coupling_eV": 0.4, "spin_orbit_coupling_included": true, "bare_ionisation_energy_eV": 4.4, "bare_electron_affinity_eV": 3.68}, "fit": "2 cells of IrAs₃(110) on 4 of BaSiO₃(001), with [1-11] along [110], in 101.9 Å² and 248 atoms; the film is strained by +2.5% and −2.5% in the plane and +0.5% along its normal", "values": {"valence_offset_eV": 3.69, "conduction_offset_eV": -2.04, "work_of_separation_J_per_m2": 0.64, "shortest_distance_across_A": 2.03, "interface_dipole_eV": 1.73, "alignment": "straddling (type I), with the lower conduction edge in IrAs₃ and the higher valence edge in IrAs₃"}, "standard_errors": {}, "definitions": {"valence_offset_eV": "The film's valence edge less the substrate's.", "conduction_offset_eV": "The film's conduction edge less the substrate's.", "work_of_separation_J_per_m2": "The energy to part the interface into two relaxed slabs, with the film still strained.", "shortest_distance_across_A": "The shortest distance between an atom of the substrate and one of the film.", "interface_dipole_eV": "How far joining raises the film's levels against the substrate's, from where a common vacuum level puts them."}, "search": ["the learned potential PET-MAD, with D3's dispersion, relaxed 32 placings of 2 pairs of endings, and has a work of separation of 0.72 J/m² for this one", "BaSiO₃ ends, before relaxing and in one cell of its face, in O, Ba at 0.3 Å, SiO at 1.0 Å, O at 1.5 Å", "IrAs₃ ends, before relaxing and in one cell of its face, in Ir, As₂ at 0.9 Å, As at 1.2 Å, As₂ at 2.1 Å (the cut goes through a plane of Ir₂, and leaves it partly filled, with Ir)"], "other_endings": ["in the same DFT with IrAs₃ ending in IrAs, As₂ at 0.9 Å, As at 1.8 Å, As₂ at 2.1 Å (the cut goes through a plane of Ir₂As₂, and leaves it partly filled, with IrAs), which ranks 0.22 J/m² behind: valence offset +3.72 eV, conduction offset −2.01 eV, dipole +1.67 eV and work of separation 0.62 J/m², with a bare ionisation energy of 4.32 eV for IrAs₃ and Ir–O nearest across (its joined cell's furthest atom, of O, moved 0.87 Å; less sure, for next to no gap in the joined cell and states deep in a bare slab's gap)"], "bonding": "shortest distance across 2.03 Å (Ir–O, the film's atom first); contacts within 1.17 times their covalent radii and 0.7 Å of both atoms' shortest: Ir–O 2.0 per nm² at 2.03–2.16 Å, As–Ba 4.9 per nm² at 3.41–3.60 Å", "structure": {"cell_A": [[4.569, 5.577, 0.0], [-9.139, 11.153, 0.0], [0.0, 0.0, 56.0]], "symbols": "O Ba O Si O O Si O Ba O O Ba O Si O O Si O Ba O O Ba O Si O O Si O Ba O O Ba O Si O O Si O Ba O O Ba O Si O O Si O Ba O O Ba O Si O O Si O Ba O O Ba O Si O O Si O Ba O O Ba O Si O O Si O Ba O O Ba O Si O O Si O Ba O O Ba O Si O O Si O Ba O O Ba O Si O O Si O Ba O O Ba O Si O O Si O Ba O Ir As As As As As As Ir Ir As As As As As As Ir Ir As As As As As As Ir Ir As As As As As As Ir Ir As As As As As As Ir Ir As As As As As As Ir Ir As As As As As As Ir Ir As As As As As As Ir Ir As As As As As As Ir Ir As As As As As As Ir Ir As As As As As As Ir Ir As As As As As As Ir Ir As As As As As As Ir Ir As As As As As As Ir Ir As As As As As As Ir Ir As As As As As As Ir", "substrate_atoms": 120, "positions_from_the_learned_potential_A": [[-1.1, 7.85, 6.99], [-3.31, 9.37, 7.28], [-1.1, 10.73, 7.78], [-0.8, 6.7, 8.05], [-3.73, 6.75, 8.43], [-1.44, 7.09, 9.56], [-3.07, 7.23, 9.88], [-3.36, 8.8, 10.07], [-1.02, 10.11, 10.73], [-3.41, 6.24, 11.08], [-1.16, 9.01, 13.12], [-3.52, 7.33, 13.44], [-1.17, 6.02, 14.03], [-1.47, 10.05, 14.29], [-3.09, 9.93, 14.66], [-0.81, 9.58, 15.75], [-3.76, 9.47, 16.12], [-3.46, 7.92, 16.38], [-1.23, 6.61, 16.97], [-3.44, 10.51, 17.29], [-1.19, 7.64, 19.34], [-3.29, 9.36, 19.63], [-1.12, 10.64, 20.43], [-0.75, 6.65, 20.51], [-3.72, 6.51, 21.2], [-1.37, 7.12, 21.99], [-2.94, 7.32, 22.42], [-3.29, 8.87, 22.34], [-1.08, 10.15, 23.28], [-3.1, 6.6, 23.85], [-5.67, 7.85, 6.99], [-3.31, 14.95, 7.28], [-5.67, 10.73, 7.78], [-5.37, 6.7, 8.05], [-3.73, 12.33, 8.43], [-1.44, 12.67, 9.56], [-3.07, 12.81, 9.88], [-3.36, 14.38, 10.07], [-5.59, 10.11, 10.73], [-3.41, 11.82, 11.08], [-5.73, 9.01, 13.12], [-3.52, 12.91, 13.44], [-1.17, 11.6, 14.03], [-6.04, 10.05, 14.29], [-7.66, 9.93, 14.66], [-5.38, 9.58, 15.75], [-3.76, 15.05, 16.12], [-3.46, 13.49, 16.38], [-1.23, 12.19, 16.97], [-8.01, 10.51, 17.29], [-5.45, 7.59, 19.4], [-3.32, 14.95, 19.67], [-5.65, 10.64, 20.31], [-5.3, 6.6, 20.64], [-3.75, 12.4, 20.81], [-1.46, 12.8, 22.0], [-3.11, 12.81, 22.32], [-3.46, 14.35, 22.53], [-5.51, 9.99, 23.12], [-3.38, 11.64, 23.35], [-5.67, 13.42, 6.99], [1.26, 3.79, 7.28], [3.47, 5.15, 7.78], [-5.37, 12.28, 8.05], [0.84, 1.17, 8.43], [-6.01, 12.67, 9.56], [-7.64, 12.81, 9.88], [1.21, 3.23, 10.07], [3.54, 4.53, 10.73], [-7.98, 11.82, 11.08], [-5.73, 14.58, 13.12], [1.05, 1.76, 13.44], [-5.74, 11.6, 14.03], [3.1, 4.47, 14.29], [1.48, 4.36, 14.66], [-5.38, 15.16, 15.75], [0.81, 3.89, 16.12], [1.11, 2.34, 16.38], [-5.8, 12.19, 16.97], [1.13, 4.94, 17.29], [-5.78, 13.23, 19.37], [1.19, 3.73, 19.59], [3.39, 5.05, 20.3], [-5.37, 12.2, 20.52], [0.8, 1.02, 20.91], [-6.07, 12.62, 22.0], [-7.69, 12.69, 22.33], [1.08, 3.06, 22.61], [3.32, 4.34, 23.0], [-7.98, 11.6, 23.49], [-1.1, 2.27, 6.99], [1.26, 9.37, 7.28], [-1.1, 5.15, 7.78], [-0.8, 1.13, 8.05], [0.84, 6.75, 8.43], [3.13, 7.09, 9.56], [1.5, 7.23, 9.88], [1.21, 8.8, 10.07], [-1.02, 4.53, 10.73], [1.16, 6.24, 11.08], [-1.16, 3.43, 13.12], [1.05, 7.33, 13.44], [3.4, 6.02, 14.03], [-1.47, 4.47, 14.29], [-3.09, 4.36, 14.66], [-0.81, 4.01, 15.75], [0.81, 9.47, 16.12], [1.11, 7.92, 16.38], [3.34, 6.61, 16.97], [-3.44, 4.94, 17.29], [-1.07, 2.07, 19.36], [1.26, 9.42, 19.71], [-1.03, 5.08, 20.33], [-0.84, 1.03, 20.55], [0.87, 6.88, 20.78], [3.11, 7.1, 22.0], [1.46, 7.23, 22.33], [1.18, 8.79, 22.6], [-1.02, 4.49, 23.26], [1.09, 6.04, 23.32], [-0.75, 4.07, 49.01], [1.05, 5.46, 48.5], [-0.04, 7.71, 48.42], [-0.32, 1.93, 48.17], [-1.9, 4.71, 47.13], [-2.34, 7.13, 47.17], [1.45, 2.31, 46.43], [0.88, 8.86, 46.33], [2.11, 4.72, 46.37], [2.62, 7.12, 46.28], [-0.76, 7.47, 45.3], [-0.08, 5.08, 45.38], [-0.25, 1.89, 44.52], [3.13, 4.05, 44.21], [-3.03, 4.35, 44.2], [-8.77, 10.97, 43.3], [-0.77, 4.0, 43.31], [-0.09, 9.51, 42.42], [1.49, 3.66, 42.42], [-1.29, 6.11, 42.11], [3.83, 6.08, 41.23], [-1.39, 2.9, 41.21], [0.36, 6.49, 40.33], [2.09, 4.7, 40.29], [0.95, 8.88, 40.29], [-3.04, 5.69, 40.25], [0.34, 3.31, 39.35], [-8.14, 12.07, 39.37], [-1.39, 6.08, 38.46], [1.98, 8.25, 38.16], [2.68, 5.74, 38.16], [-0.77, 4.0, 37.27], [-8.77, 10.97, 37.27], [1.05, 5.33, 36.38], [0.35, 7.84, 36.38], [-0.15, 1.92, 36.07], [-1.88, 4.69, 35.19], [-2.53, 7.09, 35.17], [1.51, 2.31, 34.29], [0.94, 8.88, 34.25], [2.09, 4.7, 34.25], [2.67, 7.08, 34.21], [-0.8, 7.49, 33.31], [-0.14, 5.1, 33.33], [-0.25, 1.9, 32.43], [3.12, 4.06, 32.13], [-3.03, 4.34, 32.12], [-8.77, 10.97, 31.23], [-0.77, 4.0, 31.24], [-0.1, 9.52, 30.3], [1.48, 3.66, 30.34], [-1.29, 6.11, 30.02], [3.77, 6.05, 29.21], [-1.47, 2.87, 29.25], [0.4, 6.51, 28.25], [2.08, 4.71, 28.18], [0.99, 8.87, 28.16], [-3.02, 5.69, 28.11], [0.16, 3.25, 27.42], [-8.12, 12.1, 27.51], [-1.22, 6.01, 26.44], [-2.06, 2.72, 26.15], [2.87, 5.82, 26.08], [-8.54, 11.24, 25.42], [-3.04, 12.44, 49.01], [-5.8, 8.25, 48.5], [-6.89, 10.5, 48.42], [-2.6, 10.29, 48.17], [-4.19, 13.08, 47.13], [-4.63, 15.49, 47.17], [-0.83, 10.67, 46.43], [-5.97, 11.65, 46.33], [-4.74, 7.51, 46.37], [-4.24, 9.9, 46.28], [-7.61, 10.26, 45.3], [-2.36, 13.45, 45.38], [-2.54, 10.26, 44.52], [-3.73, 6.84, 44.21], [-5.32, 12.71, 44.2], [-1.91, 8.18, 43.3], [-3.05, 12.37, 43.31], [-6.95, 12.3, 42.42], [-0.8, 12.02, 42.42], [-3.58, 14.47, 42.11], [-3.02, 8.87, 41.23], [-3.68, 11.27, 41.21], [-6.49, 9.28, 40.33], [-4.77, 7.49, 40.29], [-5.91, 11.67, 40.29], [-5.33, 14.06, 40.25], [-1.94, 11.68, 39.35], [-1.28, 9.28, 39.37], [-3.67, 14.44, 38.46], [-4.87, 11.03, 38.16], [-4.17, 8.53, 38.16], [-3.06, 12.36, 37.27], [-1.91, 8.19, 37.27], [-5.8, 8.12, 36.38], [-6.51, 10.63, 36.38], [-2.44, 10.29, 36.07], [-4.16, 13.05, 35.19], [-4.82, 15.45, 35.17], [-0.78, 10.68, 34.29], [-5.91, 11.67, 34.25], [-4.76, 7.48, 34.25], [-4.19, 9.87, 34.21], [-7.65, 10.28, 33.31], [-2.43, 13.46, 33.33], [-2.53, 10.26, 32.43], [-3.73, 6.85, 32.13], [-5.31, 12.71, 32.12], [-1.91, 8.18, 31.23], [-3.05, 12.37, 31.24], [-6.94, 12.33, 30.37], [-0.8, 12.02, 30.33], [-3.58, 14.48, 30.02], [-3.05, 8.78, 29.13], [-3.7, 11.18, 29.25], [-6.47, 9.34, 28.27], [-4.84, 7.48, 28.17], [-5.83, 11.72, 28.27], [-5.26, 14.12, 28.11], [-2.11, 11.51, 27.36], [-1.33, 9.12, 27.18], [-3.54, 14.68, 26.34], [-4.44, 11.17, 26.26], [-4.4, 8.69, 26.04], [-2.29, 7.85, 25.41]], "relaxed_positions_A": [[-1.1, 7.85, 6.99], [-3.31, 9.37, 7.28], [-1.1, 10.73, 7.78], [-0.8, 6.7, 8.05], [-3.73, 6.75, 8.43], [-1.44, 7.09, 9.56], [-3.07, 7.23, 9.88], [-3.36, 8.8, 10.07], [-1.02, 10.11, 10.73], [-3.41, 6.24, 11.08], [-1.16, 9.01, 13.12], [-3.52, 7.33, 13.44], [-1.17, 6.02, 14.03], [-1.47, 10.05, 14.29], [-3.09, 9.93, 14.66], [-0.81, 9.58, 15.75], [-3.76, 9.47, 16.12], [-3.46, 7.92, 16.38], [-1.23, 6.61, 16.97], [-3.44, 10.51, 17.29], [-1.16, 7.68, 19.32], [-3.26, 9.39, 19.65], [-1.08, 10.68, 20.41], [-0.73, 6.68, 20.49], [-3.69, 6.59, 21.14], [-1.34, 7.13, 21.97], [-2.91, 7.34, 22.4], [-3.24, 8.9, 22.4], [-1.02, 10.21, 23.27], [-3.09, 6.56, 23.81], [-5.67, 7.85, 6.99], [-3.31, 14.95, 7.28], [-5.67, 10.73, 7.78], [-5.37, 6.7, 8.05], [-3.73, 12.33, 8.43], [-1.44, 12.67, 9.56], [-3.07, 12.81, 9.88], [-3.36, 14.38, 10.07], [-5.59, 10.11, 10.73], [-3.41, 11.82, 11.08], [-5.73, 9.01, 13.12], [-3.52, 12.91, 13.44], [-1.17, 11.6, 14.03], [-6.04, 10.05, 14.29], [-7.66, 9.93, 14.66], [-5.38, 9.58, 15.75], [-3.76, 15.05, 16.12], [-3.46, 13.49, 16.38], [-1.23, 12.19, 16.97], [-8.01, 10.51, 17.29], [-5.45, 7.64, 19.37], [-3.3, 14.95, 19.67], [-5.63, 10.66, 20.28], [-5.27, 6.64, 20.61], [-3.73, 12.41, 20.8], [-1.43, 12.83, 21.98], [-3.08, 12.83, 22.31], [-3.43, 14.38, 22.5], [-5.5, 10.02, 23.12], [-3.33, 11.66, 23.34], [-5.67, 13.42, 6.99], [1.26, 3.79, 7.28], [3.47, 5.15, 7.78], [-5.37, 12.28, 8.05], [0.84, 1.17, 8.43], [-6.01, 12.67, 9.56], [-7.64, 12.81, 9.88], [1.21, 3.23, 10.07], [3.54, 4.53, 10.73], [-7.98, 11.82, 11.08], [-5.73, 14.58, 13.12], [1.05, 1.76, 13.44], [-5.74, 11.6, 14.03], [3.1, 4.47, 14.29], [1.48, 4.36, 14.66], [-5.38, 15.16, 15.75], [0.81, 3.89, 16.12], [1.11, 2.34, 16.38], [-5.8, 12.19, 16.97], [1.13, 4.94, 17.29], [-5.74, 13.25, 19.35], [1.2, 3.75, 19.6], [3.41, 5.08, 20.24], [-5.35, 12.22, 20.51], [0.82, 1.03, 20.9], [-6.04, 12.63, 21.99], [-7.67, 12.71, 22.33], [1.11, 3.09, 22.56], [3.35, 4.36, 22.96], [-7.96, 11.65, 23.52], [-1.1, 2.27, 6.99], [1.26, 9.37, 7.28], [-1.1, 5.15, 7.78], [-0.8, 1.13, 8.05], [0.84, 6.75, 8.43], [3.13, 7.09, 9.56], [1.5, 7.23, 9.88], [1.21, 8.8, 10.07], [-1.02, 4.53, 10.73], [1.16, 6.24, 11.08], [-1.16, 3.43, 13.12], [1.05, 7.33, 13.44], [3.4, 6.02, 14.03], [-1.47, 4.47, 14.29], [-3.09, 4.36, 14.66], [-0.81, 4.01, 15.75], [0.81, 9.47, 16.12], [1.11, 7.92, 16.38], [3.34, 6.61, 16.97], [-3.44, 4.94, 17.29], [-1.04, 2.11, 19.34], [1.28, 9.43, 19.7], [-1.02, 5.11, 20.28], [-0.81, 1.04, 20.52], [0.89, 6.9, 20.76], [3.13, 7.11, 21.97], [1.48, 7.25, 22.3], [1.21, 8.82, 22.56], [-0.99, 4.5, 23.27], [1.1, 6.07, 23.29], [-0.79, 4.02, 49.03], [1.01, 5.41, 48.52], [-0.07, 7.66, 48.44], [-0.35, 1.87, 48.19], [-1.94, 4.65, 47.14], [-2.38, 7.07, 47.19], [1.42, 2.25, 46.45], [0.84, 8.81, 46.35], [2.08, 4.66, 46.38], [2.58, 7.06, 46.3], [-0.8, 7.42, 45.32], [-0.11, 5.03, 45.4], [-0.29, 1.84, 44.54], [3.09, 4.0, 44.23], [-3.07, 4.29, 44.22], [-8.81, 10.91, 43.32], [-0.81, 3.95, 43.33], [-0.13, 9.45, 42.43], [1.45, 3.6, 42.44], [-1.33, 6.05, 42.13], [3.8, 6.03, 41.25], [-1.43, 2.85, 41.23], [0.33, 6.44, 40.35], [2.05, 4.64, 40.31], [0.91, 8.82, 40.31], [-3.08, 5.63, 40.27], [0.31, 3.25, 39.37], [-8.18, 12.01, 39.39], [-1.42, 6.02, 38.48], [1.94, 8.19, 38.18], [2.65, 5.68, 38.18], [-0.81, 3.94, 37.29], [-8.8, 10.92, 37.29], [1.01, 5.27, 36.4], [0.31, 7.78, 36.4], [-0.19, 1.87, 36.09], [-1.92, 4.63, 35.21], [-2.57, 7.03, 35.19], [1.47, 2.25, 34.31], [0.91, 8.82, 34.27], [2.05, 4.64, 34.27], [2.63, 7.03, 34.23], [-0.84, 7.44, 33.33], [-0.18, 5.04, 33.35], [-0.28, 1.84, 32.45], [3.09, 4.01, 32.14], [-3.07, 4.29, 32.14], [-8.81, 10.91, 31.25], [-0.81, 3.95, 31.26], [-0.14, 9.47, 30.32], [1.45, 3.61, 30.35], [-1.32, 6.05, 30.04], [3.77, 5.99, 29.21], [-1.49, 2.81, 29.24], [0.39, 6.46, 28.28], [2.06, 4.65, 28.19], [0.95, 8.82, 28.16], [-3.06, 5.64, 28.12], [0.13, 3.2, 27.39], [-8.14, 12.06, 27.5], [-1.25, 6.01, 26.47], [-2.15, 2.68, 26.14], [2.83, 5.71, 26.05], [-8.56, 11.23, 25.4], [-3.07, 12.38, 49.03], [-5.84, 8.19, 48.52], [-6.93, 10.44, 48.44], [-2.64, 10.24, 48.19], [-4.22, 13.02, 47.14], [-4.67, 15.43, 47.19], [-0.87, 10.62, 46.45], [-6.01, 11.59, 46.35], [-4.78, 7.45, 46.38], [-4.27, 9.85, 46.3], [-7.65, 10.2, 45.32], [-2.4, 13.39, 45.4], [-2.57, 10.2, 44.54], [-3.76, 6.79, 44.23], [-5.35, 12.65, 44.22], [-1.95, 8.13, 43.32], [-3.09, 12.31, 43.33], [-6.98, 12.24, 42.43], [-0.83, 11.96, 42.44], [-3.62, 14.41, 42.13], [-3.06, 8.81, 41.25], [-3.71, 11.21, 41.23], [-6.53, 9.23, 40.35], [-4.81, 7.43, 40.31], [-5.94, 11.61, 40.31], [-5.37, 14.0, 40.27], [-1.98, 11.62, 39.37], [-1.32, 9.22, 39.39], [-3.71, 14.39, 38.48], [-4.91, 10.98, 38.18], [-4.21, 8.47, 38.18], [-3.09, 12.31, 37.29], [-1.95, 8.13, 37.29], [-5.84, 8.06, 36.4], [-6.54, 10.57, 36.4], [-2.47, 10.23, 36.09], [-4.2, 13.0, 35.21], [-4.86, 15.39, 35.19], [-0.82, 10.62, 34.31], [-5.95, 11.61, 34.27], [-4.8, 7.43, 34.27], [-4.22, 9.82, 34.23], [-7.69, 10.23, 33.33], [-2.46, 13.4, 33.35], [-2.57, 10.2, 32.45], [-3.77, 6.8, 32.14], [-5.35, 12.65, 32.14], [-1.95, 8.13, 31.25], [-3.09, 12.31, 31.26], [-6.99, 12.27, 30.38], [-0.83, 11.96, 30.34], [-3.6, 14.43, 30.05], [-3.08, 8.73, 29.15], [-3.73, 11.14, 29.25], [-6.5, 9.29, 28.28], [-4.87, 7.43, 28.17], [-5.86, 11.67, 28.27], [-5.28, 14.07, 28.13], [-2.19, 11.49, 27.35], [-1.36, 9.11, 27.19], [-3.56, 14.67, 26.35], [-4.52, 11.16, 26.22], [-4.41, 8.6, 26.04], [-2.3, 7.82, 25.38]], "largest_force_eV_per_A": 0.095}, "notes_on_the_results": {"warnings": ["Alone, the slab of IrAs₃ has states deep in its gap, as a face that isn't fully reconstructed does. Its bare levels, the dipole and the work may therefore be far from a real surface's, and so may the line-up where the crystals hardly bond.", "The joined cell has next to no gap in r²SCAN, so the offsets depend on how the states there are filled.", "Alone, the slab of IrAs₃ has rearranged, moving an atom of Ir by 1.7 Å. Its bare levels are that slab's, and the work is measured against it."]}, "run_times": ["structure search with the learned potential PET-MAD and D3 (248 atoms): 725 s on 16 vCPUs (AMD EPYC).", "r²SCAN+rVV10 potentials and edges of a bulk crystal in our DFT code, 2 runs (16 to 20 atoms): 7 to 14 s each on 16 vCPUs (AMD EPYC).", "HSE06 band edges of a bulk crystal in our DFT code, 2 runs (16 to 20 atoms): 12 to 31 s each on 16 vCPUs (AMD EPYC).", "r²SCAN+rVV10 relaxation of a slab in our DFT code, 5 runs (120 to 248 atoms): 66 to 2,543 s each on 16 vCPUs (AMD EPYC, Intel Xeon).", "r²SCAN+rVV10 single point of a slab in our DFT code, 5 runs (120 to 248 atoms): 99 to 804 s each on 16 vCPUs (AMD EPYC)."]}